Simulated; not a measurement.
{"property": "local vibrational modes of a defect", "host": "wurtzite AlN", "formula": "AlN", "defect": "B on a site of Al paired with a vacancy of N", "symbol": "B_Al–v_N", "charge": "0", "space_group_of_the_host": "P6_3mc", "series": ["Local modes of B on a site of Al paired with another defect, in wurtzite AlN", "Local modes of B_Al–v_N in wurtzite AlN, by charge", "Local modes of B_Al–v_N(0) across hosts"], "method": "Every value is calculated by DFT, and not measured, in the plane-wave PAW program VASP 6.6.1, and is in the meta-GGA r²SCAN unless it's under another method's name. The cell has 72 sites, on the lattice of r²SCAN in our DFT code, with one mean-value k-point, a cutoff of 500 eV and the PAW files Al, B_GW and N_GW_new. Each run began with a rough one in PBEsol. The form and spin that it starts from were the lowest at this charge in HSE06, in a search of many sites, shapes and spins in our DFT code, on an earlier build, in which this charge is stable for some Fermi levels. That leaves out states whose carrier spreads into the host's bands. Such a search misses a lower form in about 4% of cases. r²SCAN relaxed that start, and moved the light atom (B#1) by ±0.02 Å along three axes. The other force constants began as the perfect supercell's in r²SCAN, with guessed springs for new bonds. Those that a local mode needs were then calculated, by further moves along it, until at least 95% of it lay along calculated moves. That analysis is by our own code. To compare methods, the screened hybrid HSE06 and the GGAs PBEsol and RPBE were each set to relax the defect in that cell, and to move one light atom there along its stiffest axis. All keep that one lattice. Each method's own would change its values. There is no dispersion term, spin–orbit coupling, temperature or zero-point expansion of the lattice.", "lab_check": "For modes of heavier atoms, r²SCAN passed a check against 45 measured lines in semiconductors, with none in an oxide. It found no mode for one. Its harmonic values of the rest were 2.0% off on average and 9% at worst, and its changes between defects in one host were 8% off, with the right sign in 269 of the 270 that were over 3%. HSE06 was about 2% off, and PBEsol and RPBE 3 to 4% too low. Over both H and heavier atoms, 45 isotope shifts were 4.6% off. Most of the measured lines were read in abstracts, reviews and tables, and no mode in a gap of the host's bands was among them.", "known_error": "In 95 defects in oxides, nitrides and other crystals with wide gaps, a cell of about twice this size changed local modes by 0.5% on average and 2.6% at most, but for one that relaxed otherwise. A 2×2×2 k-mesh changed those of about 120 defects by 0.2% on average and 3% at most. Harder PAW files at 950 eV changed 115 defects' modes by 0.5% on average and 7% at most. Moving every atom changed three defects' by at most 0.2%. A mode near a band's edge can count as local in one cell and not in another, and one can be missed if it's weakly localised, above all in a gap, or if it lies mostly on a displaced neighbour. Under 1,000 cm⁻¹ HSE06's values, which come from its forces, are now and then rough. ", "definitions": "A local mode here lies outside the perfect crystal's phonon bands (over 1% above their top, or in a gap and 2.5% clear of them), and has at least 30% of its kinetic energy on the light atoms and their neighbours. The defect's other atoms may have modes of their own, which are given apart, and only where they were calculated and lie over 2% above the bands. The point group is that of the atoms within about 3 Å of the defect, to 0.05 Å. Modes that it makes degenerate are given as one, at their mean, since the cell's shape and its k-points can split them, and can lower the point group too. Wavenumbers are harmonic unless they're called anharmonic, and are for each element's commonest isotope. Whether a mode shows in infrared absorption or Raman scattering isn't calculated. A light atom's force constants and own wavenumbers are with every other atom held, along its three principal axes, and aren't lines of a spectrum. Its quartiles are those of the wavenumbers among which its kinetic energy along that axis is shared once all atoms move. Inside the host's bands these are rough, since they rest mostly on the perfect crystal's force constants, and are no sharp lines. A small v is a vacancy.", "notes": ["In the search this charge was stable over less than 0.15 eV of Fermi levels in HSE06, so it may not occur in equilibrium."], "structure_in_r²SCAN": {"shape": "One B lies 0.31 Å from a 4-fold site of Al, with 3 N at 1.61 to 1.64 Å. A 4-fold site of N is empty, 2.19 Å from the B.", "point_group": "Cs", "atoms_Å": {"B#1": "0.000 0.000 0.000", "N#2": "-0.152 -0.089 1.602", "N#3": "-0.169 1.493 -0.640", "N#4": "1.210 -0.900 -0.645"}, "largest_force_left_eV/Å": 0.006}, "electrons_in_r²SCAN": {"net_spin_μB": 1, "moments_in_the_atoms'_spheres_μB": {"B#1": 0.29}, "least_gap_within_one_spin_at_the_k_point_eV": 1.16, "energies_of_other_net_spins_above_it_unrelaxed_eV": {"3 μB": 3.19}}, "top_of_the_host's_phonon_bands_in_r²SCAN": "898 cm⁻¹, from the force constants of a perfect cell of 160 sites. Those lack the long-range field of the longest longitudinal optical waves, which may lie higher, or in a gap. Without that field a gap among the optical bands can also close, and a mode in it then isn't listed.", "local_modes": "In r²SCAN none was found about B#1, whose motion is shared among the host's own modes, or only weakly localised.", "light_atoms_in_r²SCAN": [{"atom": "B#1", "neighbours_Å": {"N#2": 1.612, "N#3": 1.633, "N#4": 1.64}, "principal_axes": [{"axis": "-0.18 -0.20 0.96", "force_constant_eV/Å²": 15.9, "own_wavenumber_cm⁻¹": 626, "quartiles_cm⁻¹": [440, 660, 710]}, {"axis": "-0.49 0.87 0.09", "force_constant_eV/Å²": 13.8, "own_wavenumber_cm⁻¹": 584, "quartiles_cm⁻¹": [430, 620, 670]}, {"axis": "0.85 0.45 0.25", "force_constant_eV/Å²": 11.3, "own_wavenumber_cm⁻¹": 529, "quartiles_cm⁻¹": [480, 520, 560]}]}], "own_wavenumber_of_B#1_along_its_stiffest_axis": {"by_method_cm⁻¹": {"r²SCAN": 626, "HSE06": 664, "PBEsol": 701, "RPBE": 669}, "methods'_range_as_%_of_their_mean": 11.3}, "bonds_by_method_Å": {"mean from B#1 to N#2, N#3 and N#4": {"r²SCAN": 1.628, "HSE06": 1.616, "PBEsol": 1.597, "RPBE": 1.61}}, "host_crystal": {"primitive_cell_Å": ["3.1071 0.0000 0.0000", "-1.5536 2.6908 0.0000", "0.0000 0.0000 4.9789"], "supercell_matrices": {"72 sites": [[-3, -1, -1], [3, 1, -1], [0, -3, 1]]}}, "run_times": ["r²SCAN relaxation, force constants and local modes, in VASP, in the small cell (71 atoms): 1,789 s on 16 vCPUs (AMD EPYC).", "HSE06 relaxation and displacements, in VASP, in the small cell (71 atoms): 847 s on 32 vCPUs (AMD EPYC).", "PBEsol relaxation and displacements, in VASP, in the small cell (71 atoms): 397 s on 16 vCPUs (Intel Xeon).", "RPBE relaxation and displacements, in VASP, in the small cell (71 atoms): 352 s on 16 vCPUs (Intel Xeon).", "r²SCAN single point at another spin, in VASP, in the small cell (71 atoms): 85 s on 16 vCPUs (Intel Xeon)."]}